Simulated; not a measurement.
{"series": "N replaced by 3 X (4.3 per nm², or 2/3 for each (1×1) cell of the unreconstructed face), on bare AlN(10-10)", "what_changes": "the halogen X", "about": "These values are gathered from the members' own records, and the series may have further members that aren't given here. A pair of members is compared in the methods that have both. The methods disagree on it if two put it in opposite orders, each by more than any stated margin, and it's otherwise too close to tell if one is within that margin. Signs are counted likewise. A percentage is null where the mean size is within the margin. Agreement between methods doesn't show that they're right.", "quantities": [{"quantity": "the mean energy of N(surface) + 3 HX(g) → 3 X(surface) + NH₃(g), in eV", "methods_and_checks": ["r²SCAN+rVV10, on the lowest structures that a search on learned potentials and DFT's relaxations found. A mean or a change counts from the starting surface. RPBE, rev-vdW-DF2 and HSE06 are single points on the r²SCAN+rVV10 structures and lattice, and of those only rev-vdW-DF2 has dispersion. The cell keeps the untreated lattice, so a modified layer can be strained. Energies have no zero-point, thermal or spin–orbit terms, and none is a barrier. These values haven't been checked against measurements."], "members": [{"member": "F", "note": "Back bonds broken in the cell, besides those of the atoms that were exchanged: 2. Added atoms that lie beneath a neighbour: 1. Atoms other than H, N, O, S and halogens that lie over 1.2 Å from the starting places that they best match: 2 Al (up to 6.1 Å; 2 lifted by over 1.5 Å, and at most 2.2). New bonds among the surface's own atoms: 3 Al–N.", "r²SCAN+rVV10": -5.76, "RPBE": -4.95, "rev-vdW-DF2": -5.29, "HSE06": -5.31}, {"member": "Cl", "note": "Back bonds broken in the cell, besides those of the atoms that were exchanged: 2. Added atoms that lie beneath a neighbour: 1. Atoms other than H, N, O, S and halogens that lie over 1.2 Å from the starting places that they best match: 2 Al (up to 5.7 Å; 2 lifted by over 1.5 Å, and at most 2.7). New bonds among the surface's own atoms: 3 Al–N.", "r²SCAN+rVV10": -3.75, "RPBE": -2.54, "rev-vdW-DF2": -3.42, "HSE06": -3.2}, {"member": "Br", "note": "Back bonds broken in the cell, besides those of the atoms that were exchanged: 1. Added atoms that lie beneath a neighbour: 2. Atoms other than H, N, O, S and halogens that lie over 1.2 Å from the starting places that they best match: 1 Al (up to 6.2 Å; 1 lifted by over 1.5 Å, and at most 5.6). New bonds among the surface's own atoms: 3 Al–N.", "r²SCAN+rVV10": -3.28, "RPBE": -2.16, "rev-vdW-DF2": -2.96, "HSE06": -2.78}], "agreement": {"margin": 0.03, "all methods": {"on_each_member's_sign": {"agree": 3, "disagree": 0}, "on_each_pair's_order": {"agree": 3, "disagree": 0}}, "RPBE against r²SCAN+rVV10": {"on_each_member's_sign": {"agree": 3, "disagree": 0}, "on_each_pair's_order": {"agree": 3, "disagree": 0}, "mean_difference": 1.05, "mean_absolute_difference_as_percent_of_the_mean_size": 24.6, "mean_absolute_difference_in_changes_between_members_as_percent_of_their_mean_size": 16.1}, "rev-vdW-DF2 against r²SCAN+rVV10": {"on_each_member's_sign": {"agree": 3, "disagree": 0}, "on_each_pair's_order": {"agree": 3, "disagree": 0}, "mean_difference": 0.373, "mean_absolute_difference_as_percent_of_the_mean_size": 8.8, "mean_absolute_difference_in_changes_between_members_as_percent_of_their_mean_size": 6.0}, "HSE06 against r²SCAN+rVV10": {"on_each_member's_sign": {"agree": 3, "disagree": 0}, "on_each_pair's_order": {"agree": 3, "disagree": 0}, "mean_difference": 0.5, "mean_absolute_difference_as_percent_of_the_mean_size": 11.7, "mean_absolute_difference_in_changes_between_members_as_percent_of_their_mean_size": 4.0}}}, {"quantity": "the rise of the vacuum level over the slab's inside, in eV", "methods_and_checks": ["r²SCAN+rVV10, on the lowest structures that a search on learned potentials and DFT's relaxations found. A mean or a change counts from the starting surface. RPBE, rev-vdW-DF2 and HSE06 are single points on the r²SCAN+rVV10 structures and lattice, and of those only rev-vdW-DF2 has dispersion. The cell keeps the untreated lattice, so a modified layer can be strained. Energies have no zero-point, thermal or spin–orbit terms, and none is a barrier. These values haven't been checked against measurements. A rebuilt layer's shift of levels depends on the structure that its search ended in, which all the methods share. In 76 such layers a second search moved it by a mean 22% (0.24 eV) in r²SCAN+rVV10, and by up to 2 eV, with a change of sign. It moved 78 plain overlayers' shifts by a mean 4%, and seven of those by 0.05 to 0.5 eV."], "members": [{"member": "F", "r²SCAN+rVV10": 2.25, "RPBE": 2.23, "rev-vdW-DF2": 2.14, "HSE06": 2.44}, {"member": "Cl", "r²SCAN+rVV10": 1.99, "RPBE": 1.96, "rev-vdW-DF2": 1.83, "HSE06": 2.13}, {"member": "Br", "RPBE": 2.48, "rev-vdW-DF2": 2.33, "HSE06": 2.69}]}, {"quantity": "the energy to take off AlX₃(g), in eV", "methods_and_checks": ["r²SCAN+rVV10. Each value is one local removal from the lowest structure that a search found, with ligands from within 5 Å. What stays behind was only relaxed, so a value is an upper bound, and can jump by several eV between members with the atom that was within reach and how well its hole heals. All the methods share those structures, so their agreement doesn't make such a jump a trend in etching. None has been checked against a measurement. RPBE, rev-vdW-DF2 and HSE06 are single points on the r²SCAN+rVV10 structures and lattice, and of those only rev-vdW-DF2 has dispersion. The cell keeps the untreated lattice, so a modified layer can be strained. Energies have no zero-point, thermal or spin–orbit terms, and none is a barrier."], "members": [{"member": "F", "note": "Bonds cut: 1 Al–N and 1 Al–F. It had 3 of its 3 ligands already.", "r²SCAN+rVV10": 3.9, "RPBE": 2.66, "rev-vdW-DF2": 3.44, "HSE06": 3.31}, {"member": "Cl", "note": "Bonds cut: 1 Al–N and 2 Al–Cl. It had 3 of its 3 ligands, but by the net change it left 1 of those behind, and took 1 from other atoms.", "r²SCAN+rVV10": 1.71, "RPBE": -0.08, "rev-vdW-DF2": 1.48, "HSE06": 0.91}, {"member": "Br", "note": "Bonds cut: 1 Al–Br. It had 3 of its 3 ligands already.", "RPBE": -0.22, "rev-vdW-DF2": 0.54, "HSE06": 0.08}]}]}